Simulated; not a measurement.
{"formula": "AcRh2Si", "space_group": "Cmcm", "property": "Bader charges", "method": {"name": "r²SCAN, with Bader's analysis of the density", "program": "our DFT code", "known_error": "In our tests on over 100 crystals, our DFT code's and VASP's mean charges of an element differed by 0.01 e in the median, and by about 0.3 e at most, in perchlorates, where our DFT code's match a calculation with all the electrons."}, "notes": ["Sites are numbered by element in the order of the structure's list, and are given only where an element's atoms differ by 0.05 e or more.", "A Bader charge is not an oxidation state: in a salt it's usually smaller, and in an alloy it also counts how the atoms share the space.", "Our own script averages the atoms' charges, and gives any maximum of the density on a bond between two like atoms of a non-metal or metalloid to those atoms.", "Electrons between the atoms, as in an electride, count as an atom's unless the density has a maximum there.", "The values leave out spin–orbit coupling."], "values": {"mean_charges_e": {"Ac": 1.68, "Rh": -1.09, "Si": 0.49}, "charges_of_unlike_sites_e": {"Rh1": -1.21, "Rh2": -0.96}, "mean_basin_volumes_Å3": {"Ac": 23.1, "Rh": 21.4, "Si": 13.2}}, "structure": {"cell": {"a": 4.182, "b": 18.148, "c": 4.173}, "sites": [["Ac", "4c", 0, 0.0971, 0.25], ["Rh", "4c", 0, 0.4496, 0.25], ["Rh", "4c", 0, 0.7506, 0.25], ["Si", "4c", 0, 0.3171, 0.25]], "relaxed_in": "r²SCAN", "starting_structure": "a guess, made by putting other elements into another crystal's structure, and relaxing or resizing it with learned potentials"}, "ground_state": {"method": "r²SCAN", "program": "our DFT code", "energy_above_hull_meV_per_atom": 0, "magnetic_order": "none"}, "run_times": {"this_property": ["Our DFT code, r²SCAN single point with Bader charges (8 atoms, 540 k-points): 82 s on 4 vCPUs (Intel Xeon)."]}}